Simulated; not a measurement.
{"title": "Ordered monolayers of R–SO₃H (R = dodecyl) on bare Au(111)", "method": "Plane-wave PAW DFT in VASP 6.6.1, at 0 K with no vibrations. rev-vdW-DF2 relaxed the structures, and r²SCAN+rVV10, optB88-vdW and BEEF-vdW are single points on those. The three vdW-DFs use VASP's recommended PAW datasets at 500 eV, and r²SCAN+rVV10 harder ones at 600 eV. The single points have real-space projectors, a dipole correction and on a metal a finer mesh of k-points than the relaxations. Smearing is Gaussian, of 0.15 eV on a metal and otherwise 0.03, and energies are extrapolated to none. At each density, rigid molecules with extended chains were packed from random starts, the learned potential PET-MAD-S with D3 relaxed and varied the best of those, and DFT relaxed the lowest few. The free molecule is the lowest of up to four conformers, with its chain extended.", "known_errors": "This kind of calculation missed our marks against measured monolayers, each of which was compared at its measured density, or else at the one with the lowest energy per molecule. For 33 layers the change of work function was off by 0.5 to 0.6 eV (69 to 87%, by the functional), mostly too negative, which is about as poor as guessing one value. Only 8 of those were measured from a clean face, and there rev-vdW-DF2 was off by 0.4 eV (56%). The tilts of 22 were off by 23° (109%), mostly too large. The thicknesses of 13 were off by 18%, and the densities of 18 by 19%, both mostly too small. The energies are unchecked. A second, harder search of 55 random layers found a packing over 0.1 eV lower for 3 of them, by up to 0.3 eV (16%). It moved their changes of work function, which depend strongly on the packing, by about 0.14 eV (12%) on average, and by up to 1.6 eV. Finer k-points moved 16 layers' energies by at most 0.02 eV (0.3% on average). The layer is a perfect crystal with at most three molecules in its cell, on a flat face. So small a cell can space the heads unevenly, which overstates a layer's crowding. A real layer has disordered chains, domains and pinholes, and may rebuild the face, as thiolates do on Cu, Ag and Au by binding adatoms. The search started from the stated form of the head, with acidic protons free to move, so another form may be lower. No barrier to forming the layer, or to its falling apart, was calculated. The energies leave out the entropy that a gas loses on binding, and any solvent, so they don't by themselves say which density forms. ", "face": {"name": "bare Au(111)", "made": "The slab was cut from the bulk crystal, with 4 atomic layers. The lowest 2 are held at the bulk's places. It keeps the lattice constants of r²SCAN+rVV10, and was relaxed again in each layer's own cell.", "caveat": "The slab lacks the real face's herringbone reconstruction."}, "molecule": {"formula": "C₁₂H₂₆O₃S", "smiles": "OS(=O)(=O)CCCCCCCCCCCC", "R": "dodecyl"}, "equation": "R–SO₃H → RSO₃* + ½ H₂", "notation": "* marks what is on the face, and a negative energy is downhill from the clean face and the gas. A tilt is from the face's normal, and the thickness runs from the clean face's highest atom to each molecule's highest, both other than H, and is averaged over the cell's molecules. The change of work function is that of the vacuum level over the face, against that under the slab.", "layers": [{"molecules_per_nm²": 4.58, "area_per_molecule_Å²": 21.8, "molecules_in_the_cell": 1, "k_points": "9×9", "energy_of_the_equation_per_molecule_eV": {"rev-vdW-DF2": -1.07, "r²SCAN+rVV10": -1.28, "optB88-vdW": -1.6, "BEEF-vdW": -0.54}, "energy_per_area_in_rev-vdW-DF2_eV_per_nm²": -4.9, "change_of_work_function_eV": {"rev-vdW-DF2": -1.46, "r²SCAN+rVV10": -1.31, "optB88-vdW": -1.42, "BEEF-vdW": -1.2}, "work_function_of_the_clean_slab_eV": {"rev-vdW-DF2": 5.44, "r²SCAN+rVV10": 5.25, "optB88-vdW": 5.46, "BEEF-vdW": 5.34}, "tilt_of_each_tail_degrees": [38], "thickness_Å": 15.3, "gauche_bonds_within_the_cell's_tails": 0, "each_molecule's_bonds_to_the_face_Å": ["O–Au 2.26, O–Au 2.34"], "packings_relaxed_with_the_potential": 65, "DFT's_other_packings_above_it_eV_per_molecule": [0.0, 0.2]}, {"molecules_per_nm²": 3.92, "area_per_molecule_Å²": 25.5, "molecules_in_the_cell": 2, "k_points": "4×9", "energy_of_the_equation_per_molecule_eV": {"rev-vdW-DF2": -0.98, "r²SCAN+rVV10": -1.16, "optB88-vdW": -1.49, "BEEF-vdW": -0.46}, "energy_per_area_in_rev-vdW-DF2_eV_per_nm²": -3.9, "change_of_work_function_eV": {"rev-vdW-DF2": -0.16, "r²SCAN+rVV10": -0.01, "optB88-vdW": -0.13, "BEEF-vdW": 0.09}, "work_function_of_the_clean_slab_eV": {"rev-vdW-DF2": 5.49, "r²SCAN+rVV10": 5.3, "optB88-vdW": 5.51, "BEEF-vdW": 5.39}, "tilt_of_each_tail_degrees": [46, 46], "thickness_Å": 13.8, "gauche_bonds_within_the_cell's_tails": 0, "each_molecule's_bonds_to_the_face_Å": ["O–Au 2.23, O–Au 2.27", "O–Au 2.33, O–Au 2.39"], "packings_relaxed_with_the_potential": 80, "DFT's_other_packings_above_it_eV_per_molecule": [0.08, 0.1]}, {"molecules_per_nm²": 3.43, "area_per_molecule_Å²": 29.1, "molecules_in_the_cell": 1, "k_points": "7×8", "energy_of_the_equation_per_molecule_eV": {"rev-vdW-DF2": -0.98, "r²SCAN+rVV10": -1.11, "optB88-vdW": -1.48, "BEEF-vdW": -0.57}, "energy_per_area_in_rev-vdW-DF2_eV_per_nm²": -3.4, "change_of_work_function_eV": {"rev-vdW-DF2": 0.67, "r²SCAN+rVV10": 0.84, "optB88-vdW": 0.71, "BEEF-vdW": 0.9}, "work_function_of_the_clean_slab_eV": {"rev-vdW-DF2": 5.46, "r²SCAN+rVV10": 5.26, "optB88-vdW": 5.48, "BEEF-vdW": 5.35}, "tilt_of_each_tail_degrees": [51], "thickness_Å": 12.8, "gauche_bonds_within_the_cell's_tails": 0, "each_molecule's_bonds_to_the_face_Å": ["O–Au 2.27, O–Au 2.28"], "packings_relaxed_with_the_potential": 80, "DFT's_other_packings_above_it_eV_per_molecule": [0.01, 0.06]}], "between_the_densities": {"molecules_per_nm²_with_the_lowest_energy_per_molecule": {"rev-vdW-DF2": 4.58, "r²SCAN+rVV10": 4.58, "optB88-vdW": 4.58, "BEEF-vdW": 3.43}, "one_density_is_within_0.05_eV_of_the_lowest_in_every_method": true, "energy_of_each_added_molecule_eV": {"from 3.43 to 3.92 per nm²": {"rev-vdW-DF2": -1.0, "r²SCAN+rVV10": -1.5, "optB88-vdW": -1.5, "BEEF-vdW": 0.3}, "from 3.92 to 4.58 per nm²": {"rev-vdW-DF2": -1.6, "r²SCAN+rVV10": -2.0, "optB88-vdW": -2.3, "BEEF-vdW": -1.0}}, "note": "An added molecule's energy is a small difference between two layers, which magnifies their errors several times."}, "structure_of_one_layer": {"molecules_per_nm²": 4.58, "cell_Å": [[-0.0, 5.022, 0.0], [-4.349, -2.511, 0.0], [0.0, 0.0, 42.0]], "atoms_Å": ["Au -2.90 1.67 1.00 held", "Au -1.45 0.84 3.37 held", "Au -0.00 -0.00 5.76", "Au -2.92 1.65 8.12", "Au -1.45 -0.84 1.00 held", "Au 0.00 3.35 3.37 held", "Au -2.91 -0.00 5.76", "Au -1.45 -0.83 8.08", "Au 0.00 1.67 1.00 held", "Au -2.90 -1.67 3.37 held", "Au -1.45 2.50 5.75", "Au 0.01 1.65 8.15", "O -0.29 1.89 10.73", "S -1.55 2.62 10.89", "O -2.75 1.86 10.45", "O -1.51 4.01 10.33", "C -1.84 2.94 12.63", "C -0.79 3.86 13.24", "C -1.20 4.32 14.64", "C -0.21 5.28 15.28", "C -0.66 5.79 16.65", "C 0.31 6.76 17.31", "C -0.17 7.28 18.66", "C 0.80 8.24 19.34", "C 0.29 8.76 20.68", "C 1.26 9.72 21.38", "C 0.75 10.21 22.73", "C 1.73 11.15 23.43", "H -2.84 3.40 12.63", "H -1.90 1.95 13.12", "H -0.66 4.73 12.57", "H 0.19 3.34 13.27", "H -1.34 3.44 15.30", "H -2.19 4.81 14.58", "H 0.78 4.79 15.38", "H -0.05 6.15 14.61", "H -0.83 4.92 17.32", "H -1.65 6.28 16.55", "H 0.49 7.62 16.63", "H 1.30 6.27 17.43", "H -0.36 6.42 19.33", "H -1.15 7.77 18.53", "H 1.78 7.74 19.48", "H 1.00 9.10 18.66", "H 0.09 7.90 21.35", "H -0.68 9.26 20.54", "H 2.24 9.22 21.51", "H 1.45 10.59 20.72", "H -0.22 10.72 22.60", "H 0.55 9.34 23.38", "H 1.94 12.04 22.82", "H 1.34 11.49 24.40", "H 2.70 10.65 23.62"]}, "run_times": ["rev-vdW-DF2 relaxation of a molecule in VASP, with the learned potential PET-MAD-S choosing the steps, 3 runs (42 atoms): 428 to 532 s each on 32 vCPUs (AMD EPYC, Intel Xeon).", "single points of a molecule in VASP, in rev-vdW-DF2, optB88-vdW, BEEF-vdW (42 atoms): 502 s on 32 vCPUs (AMD EPYC).", "single points of a molecule in VASP, in r²SCAN+rVV10 (42 atoms): 347 s on 32 vCPUs (AMD EPYC).", "rev-vdW-DF2 relaxation of a molecule in VASP, with the learned potential PET-MAD-S choosing the steps (2 atoms): 160 s on 8 vCPUs (AMD EPYC).", "single points of a molecule in VASP, in rev-vdW-DF2, optB88-vdW, BEEF-vdW (2 atoms): 206 s on 8 vCPUs (AMD EPYC).", "single points of a molecule in VASP, in r²SCAN+rVV10 (2 atoms): 183 s on 8 vCPUs (AMD EPYC).", "search over packings with the learned potential PET-MAD-S and D3, 2 runs (53 to 57 atoms): 241 to 243 s each on 16 vCPUs (AMD EPYC).", "rev-vdW-DF2 relaxation in VASP, with the learned potential PET-MAD-S choosing the steps, 9 runs (53 to 110 atoms): 774 to 5,592 s each on 32 vCPUs (AMD EPYC, Intel Xeon).", "rev-vdW-DF2 relaxation in VASP, with the learned potential PET-MAD-S choosing the steps, 7 runs (12 to 28 atoms): 353 to 1,662 s each on 16 vCPUs (AMD EPYC).", "single points in VASP, in rev-vdW-DF2, optB88-vdW, BEEF-vdW, 4 runs (53 to 110 atoms): 873 to 2,952 s each on 32 vCPUs (AMD EPYC, Intel Xeon).", "single points in VASP, in r²SCAN+rVV10, 6 runs (12 to 110 atoms): 1,267 to 6,587 s each on 32 vCPUs (AMD EPYC, Intel Xeon).", "single points in VASP, in rev-vdW-DF2, with spin, 3 runs (53 to 110 atoms): 393 to 826 s each on 32 vCPUs (AMD EPYC).", "single points in VASP, in rev-vdW-DF2, optB88-vdW, BEEF-vdW, 4 runs (12 to 28 atoms): 998 to 2,439 s each on 16 vCPUs (AMD EPYC).", "search over packings with the learned potential PET-MAD-S and D3 (110 atoms): 868 s on 32 vCPUs (AMD EPYC)."]}